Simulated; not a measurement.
{"reaction": "Al(CH3CH(CH3)O)(CH3)2 + Si(NH2)(OSiH3)3 → Al(NHSi(OSiH3)3)(CH3CH(CH3)O)(CH3) + CH4", "site": "Si(NH2)(OSiH3)3 stands for an amino group on oxide. The surface is silicon oxynitride.", "what": "Exchange. It breaks Al–C and H–N, and makes Al–N and H–C.", "abbreviations": {"CH3CH(CH3)O": "isopropoxide"}, "about": "In area-selective deposition, unwanted growth often starts at a few sites or flaws of the surface that should stay bare. This is one first reaction at such a site, of a precursor, a fragment of one, an inhibitor, a co-reactant or a by-product. The second reactant is a small molecule that stands for one site of a surface, and its other groups only cap the bonds that would go on into the solid. It's free in the gas, so it lacks the solid's stiffness, crowding and neighbouring sites, and a cap that bends round and binds can set a value or a trend. Each molecule is taken as a monomer, though some dimerise, as many of Al's do. The entropies and rates are those of two free molecules, so they don't give a chance of sticking to a surface. The reaction was listed by rule, so the same pair may react faster in another way, and its molecules may never have been made. A complex may be held by a cap, and needn't be the lowest. Formulas show which atoms were joined at the start, and no multiple bonds.", "method": {"program": "PySCF 2.15.1, in Gaussian basis sets with density fitting. Elements beyond Kr have scalar-relativistic core potentials, and lighter ones no relativity.", "search": "The learned potential OrbMol-v2 searched each molecule's shapes, conformers and spins. It sought the path from random guesses with the bonds half made, and by drawing the free molecules together, and followed each saddle down on both sides. Isomers of one complex are taken to interconvert freely.", "structures": "The lowest few forms of each molecule and the lowest path's saddles were relaxed in ωB97X-D3(BJ), in def2-TZVP with def2-SVP on C and H. So were that path's intermediates, and the reactants' complex and the deepest one where the potential binds them by over 34 kJ/mol, in one whole spin. That functional also gave the harmonic vibrations (by finite differences), the dipoles, the Mayer bond orders and the Hirshfeld charges, whose free atoms are spherical, spin-restricted Hartree–Fock ones.", "energies": "Single points on those structures in def2-TZVPD, with no counterpoise correction. ωB97M-V is the main method, and each molecule has the spin that is lowest in it. Open shells are unrestricted, and so is a singlet saddle, pair's complex or molecule with a partly filled d shell, where ωB97X-D3(BJ) finds that lower. Those states were tested for stability only in that functional, from which the others start. The d⁰ molecules of Cr, Ru and Os were tested too, unless a doubt says otherwise, but are taken as open shells only where all four functionals prefer that by 8 kJ/mol or more, since exact exchange favours it. Other singlet molecules are restricted and untested. r²SCAN has no exact exchange, and usually puts barriers too low. Spin–orbit coupling is left out, but for the levels of free O, OH and halogen atoms, which are from separate first-order PBE0 runs in our DFT code.", "thermal_terms": "Ideal gases at 1 bar, of rigid rotors with unscaled harmonic vibrations, each in one conformer. The entropy of modes under about 100 cm⁻¹ is damped by Grimme's formula. All the methods share these terms.", "rates": "Transition-state theory from the free reactants over each saddle, with Eckart's tunnelling. That is in series with their meeting, as hard spheres 5 Å across, and with the products' parting, by detailed balance with such a meeting (or for a single product, with its falling apart at kT/h). They're forward rates, in the limit of high pressure, with any complex in a steady state. An error of 10 kJ/mol changes one eightfold at 300 °C. The shared entropies' error can be tenfold too, and isn't in the spread."}, "known_errors": ["Against measurements on small molecules, ωB97M-V missed three of our five marks. Its reaction enthalpies are off by 7 kJ/mol on average (8%) in 27 cases with no transition metal, which passed, and by 20 (24%) in 14 with one, which missed. Its 16 rates of abstraction are off threefold on average, which passed. Its 12 other rates are off twentyfold, and their changes between like cases by 106%, which missed. The worst are its only two of transition metals: Ti(NMe2)4 with NH3 is ten million times too slow, for no known reason, and Fe(CO)4 with H2, which changes spin, 20,000 times too fast. Its 20 activation energies are off by 7 kJ/mol (42%), which missed. In that order CCSD(T), which lacks that Ti case, is off by 6%, 16%, elevenfold, eightfold and 21%. Four more cases have no calculated rate. Nearly all the rates are of silanes and germanes, and none is of Mo, W, Ru, Rh or Ir, nor of an exchange between centres, a silylation, an addition to an oxo or a transfer of O.", "In 47 random cases with a rate, most of them small, a separate search from other random starts gave one over ten times higher in 1 (2%), by 300,000 times, and over ten times lower in 2.", "DFT refines only the potential's lowest saddle for a stage, unless that fails. ", "No site's model was checked against a measurement on a surface. So a small difference between two sites may be chance."], "molecules": {"Al(CH3CH(CH3)O)(CH3)2": {"spin": "singlet", "reacting_bonds": ["Al–C 1.95 Å, order 1.08"], "charges_e": ["Al +0.61"], "dipole_D": 0.99, "symmetry_number": 1}, "Si(NH2)(OSiH3)3": {"spin": "singlet", "reacting_bonds": ["H–N 1.01 Å, order 0.93"], "dipole_D": 1.16, "symmetry_number": 1}, "Al(NHSi(OSiH3)3)(CH3CH(CH3)O)(CH3)": {"spin": "singlet", "reacting_bonds": ["Al–N 1.86 Å, order 0.85"], "charges_e": ["Al +0.53"], "dipole_D": 1.72, "symmetry_number": 1}, "CH4": {"spin": "singlet", "reacting_bonds": ["H–C 1.10 Å, order 1.00"], "dipole_D": 0.0, "symmetry_number": 12}}, "reaction_enthalpy_at_298_K_kJ_mol": {"ωB97M-V": -134.8, "PW6B95-D3(BJ)": -145.5, "PBE0-D3(BJ)": -133.2, "r²SCAN-D4": -136.5, "range": "12.3 kJ/mol, 9% of their mean size", "signs": "agree"}, "of_which_zero_point_kJ_mol": 3.0, "reaction_entropy_at_298_K_J_mol_K": -106.6, "ωB97M-V_reaction_free_energy_at_1_bar_kJ_mol": {"100 °C": -95.3, "200 °C": -85.0, "300 °C": -74.6, "400 °C": -64.3}, "paths": [{"whole_spin": "singlet", "tries": 224, "path": "The lowest found. A lower one may exist.", "stages": [{"saddle_between": "the reactants' complex and the products' complex, by descents on the potential, whose saddle is like this one", "imaginary_mode_cm-1": "1514i", "enthalpy_over_the_free_reactants_at_298_K_kJ_mol": {"ωB97M-V": -6.2, "PW6B95-D3(BJ)": -14.4, "PBE0-D3(BJ)": -17.2, "r²SCAN-D4": -22.7, "range": "16.5 kJ/mol, 109% of their mean size", "signs": "agree"}, "of_which_zero_point_kJ_mol": 2.0, "entropy_at_298_K_J_mol_K": -262.0, "parting": ["Al–C 2.13 Å, order 0.69", "H–N 1.31 Å, order 0.34"], "forming": ["Al–N 1.92 Å, order 0.68", "H–C 1.46 Å, order 0.41"], "other_bonds_between_the_two": ["Al–H 1.78 Å, order 0.22"], "charge_on_the_first_reactants_atoms_e": 0.05, "structure_Å": "Al 0.00 0.00 0.00; C -2.04 -0.53 0.33; H -2.27 0.28 -0.40; H -2.47 -0.22 1.29; H -2.60 -1.40 -0.05; C 0.43 1.56 1.07; H -0.07 2.47 0.70; H 1.52 1.77 1.06; H 0.13 1.43 2.12; C 1.52 1.80 -2.51; H 2.49 1.30 -2.45; H 1.55 2.51 -3.36; H 1.37 2.38 -1.59; C 0.39 0.79 -2.70; H 0.57 0.25 -3.65; C -0.97 1.48 -2.79; H -1.01 2.18 -3.64; H -1.16 2.07 -1.87; H -1.77 0.74 -2.91; O 0.40 -0.18 -1.67; N 0.35 -1.73 0.74; H 0.72 -1.80 1.68; H -0.91 -1.38 0.67; Si 0.76 -3.02 -0.32; O 2.19 -2.81 -1.06; Si 3.20 -1.59 -1.51; H 3.12 -0.46 -0.55; H 4.58 -2.14 -1.47; H 2.91 -1.13 -2.89; O 0.86 -4.40 0.53; Si 1.72 -5.79 0.31; H 3.13 -5.60 0.73; H 1.09 -6.85 1.15; H 1.68 -6.20 -1.12; O -0.42 -3.14 -1.42; Si -0.70 -2.69 -2.98; H 0.53 -2.24 -3.65; H -1.75 -1.64 -3.03; H -1.22 -3.89 -3.68"}], "lowest_complexes_found": [{"what": "the reactants' complex", "enthalpy_over_the_free_reactants_at_298_K_kJ_mol": {"ωB97M-V": -113.6, "PW6B95-D3(BJ)": -118.9, "PBE0-D3(BJ)": -111.4, "r²SCAN-D4": -110.3, "range": "8.6 kJ/mol, 8% of their mean size", "signs": "agree"}, "entropy_at_298_K_J_mol_K": -260.0, "parting": ["Al–C 1.97 Å, order 1.16", "H–N 1.02 Å, order 0.90"], "forming": ["Al–N 2.04 Å, order 0.56", "H–C 2.97 Å, order 0.00"], "charge_on_the_first_reactants_atoms_e": -0.2}]}], "rates": {"°C": [100, 200, 300, 400], "log10_rate_constant_cm3_per_molecule_and_s": {"ωB97M-V": [-19.1, -19.0, -18.9, -18.8], "PW6B95-D3(BJ)": [-18.0, -18.1, -18.2, -18.2], "PBE0-D3(BJ)": [-17.6, -17.8, -17.9, -17.9], "r²SCAN-D4": [-16.8, -17.2, -17.4, -17.5], "range": [2.3, 1.8, 1.5, 1.3]}, "ωB97M-V_log10_chance_per_collision": [-9.6, -9.5, -9.4, -9.3], "ωB97M-V_limited_at_300_°C_by": "a saddle", "ωB97M-V_tunnelling_factor_at_the_highest_saddle": [1.0, 1.0, 1.0, 1.0]}, "doubts": ["Some of these results are doubtful; see the notes after them."], "notes_on_the_results": {"doubts": ["In the product the new group has bent back and binds the metal again (Al–O 2.00 Å, order 0.43), which lowers its enthalpy and entropy. A surface may not allow that, unless it's by a neighbouring group of the site itself.", "Its highest saddle lies below the free reactants in electronic energy, where transition-state theory overstates the rate. No barrier was sought on the way into the complex before it."]}, "run_times": ["search over shapes, conformers and spins, with the learned potential OrbMol-v2, 3 runs (5 to 20 atoms): 9 to 70 s each on 4 vCPUs (AMD EPYC, Intel Xeon).", "ωB97X-D3(BJ) relaxations and vibrations, and single points in four functionals, in PySCF (20 atoms): 726 s on 8 vCPUs (AMD EPYC).", "ωB97X-D3(BJ) relaxations and vibrations, and single points in four functionals, in PySCF (19 atoms): 1,183 s on 16 vCPUs (AMD EPYC).", "search over shapes, conformers and spins, with the learned potential OrbMol-v2 (34 atoms): 215 s on 16 vCPUs (Intel Xeon).", "ωB97X-D3(BJ) relaxations and vibrations, and single points in four functionals, in PySCF (34 atoms): 4,674 s on 32 vCPUs (AMD EPYC).", "ωB97X-D3(BJ) relaxations and vibrations, and single points in four functionals, in PySCF (5 atoms): 15 s on 4 vCPUs (AMD EPYC).", "search for a reaction's path, with the learned potential OrbMol-v2, 2 runs (39 atoms): 1,574 to 2,331 s each on 16 vCPUs (AMD EPYC, Intel Xeon).", "ωB97X-D3(BJ) saddle search and vibrations, and single points in four functionals, in PySCF (39 atoms): 11,571 s on 32 vCPUs (Intel Xeon).", "ωB97X-D3(BJ) relaxation of a complex, its vibrations, and single points in four functionals, in PySCF (39 atoms): 7,176 s on 32 vCPUs (AMD EPYC)."]}